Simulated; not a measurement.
{"property": "segregation of a dopant, solute or vacancy to a planar fault", "host": "Al3Sc", "host_structure": "L1₂", "fault": "coherent twin boundary on (1 1 1)", "guest": "a vacancy of Al", "series": ["Guests on sites of Al at the coherent twin boundary on (1 1 1) in L1₂ Al3Sc"], "definition": "A segregation energy is that of the cell with the guest at a site, less that with it at the reference, 7.1 Å from the fault's middle. A negative one means that the fault binds the guest. The crystal is mirrored across the boundary.", "method": "r²SCAN in VASP 6.6.1, with plane waves and PAW, in a fixed periodic cell of 168 sites, in which the faults lie 16 Å apart and the guest 10.0 Å from its images. The learned potential PET-MAD, which knows no charge, relaxed 12 starts, with the guest or its neighbours pushed off each site. r²SCAN relaxed every atom, from each ideal site, with no shake to break a start's symmetry. It took the PAW files Sc_sv and Al, and our own optimiser moved the atoms. Any Bader charges are critic2's, on VASP's grid, and any moments are within the PAW spheres. The plane waves had a cutoff of 350 eV, with Gaussian smearing of 0.2 eV, and energies are taken to zero width. It was relaxed on 3×3×1 k-points, and its energy is on 7×7×2. Each final structure was run with and without spin, on the coarser mesh, and the lower state kept. PBEsol and RPBE repeated the main sites as single points on r²SCAN's structures, at 350 and 350 eV. The structures were scaled by 0.997 for PBEsol and 1.012 for RPBE, which brings the pure host to that functional's own volume. There is no spin–orbit coupling, and no vibration or temperature. Neighbours are listed out to 3.52 Å, or to 1.22 times the nearest one's distance if that is more. The clean fault's and the perfect crystal's values are from smaller cells, with their own meshes and cutoffs.", "known_errors": "These segregation energies haven't been checked against measurements. Wider or longer cells, or denser k-meshes, moved the energies of ten substitutional solutes in nonmagnetic elemental metals by 0.005 eV (5%) on average, and at most by 0.02. Larger cells weren't tried in compounds. A search with three times the starts and no symmetry changed one of 13 cases drawn at random, none of them an interstitial, by over 0.01 eV. That was Ni in TiN, by 0.06, which can leave its site in several directions. A metal's expansion is an estimate, corrected by the finer mesh's stress and a guessed stiffness, and can differ by 0.05 Å from its relaxed structure's. Any checks and tests that are quoted were made in another program, our DFT code, on like cells. On six nonmagnetic solutes in metals, the two programs' segregation energies differed on average by 0.005 eV (6%) in r²SCAN, and 0.006 (9%) in PBEsol and RPBE.", "segregation_energy_on_the_site_nearest_the_fault's_middle_eV": {"r2SCAN": -0.136, "PBEsol": -0.137, "RPBE": -0.123}, "agreement": "The methods agree on the sign. They span 0.014, or 11% of their mean size.", "sites": [{"height_ang": 0.0, "segregation_energy_eV": {"r2SCAN": -0.136, "PBEsol": -0.137, "RPBE": -0.123}, "r2SCAN": {"without_the_guest": {"neighbours_ang": "2 Al at 2.743, 4 Al at 2.854, 2 Sc at 2.891, 2 Sc at 2.913, 2 Al at 3.035"}, "neighbours_ang": "2 Al at 2.680, 4 Al at 2.828, 4 Sc at 2.903, 2 Al at 3.034", "segregation_on_the_coarser_mesh_eV": -0.167}}, {"height_ang": -2.34, "segregation_energy_eV": {"r2SCAN": 0.045, "PBEsol": 0.036, "RPBE": 0.037}, "r2SCAN": {"without_the_guest": {"neighbours_ang": "2 Al at 2.854, 2 Sc at 2.877, 2 Al at 2.884, 4 Al at 2.889, 2 Sc at 2.889"}, "neighbours_ang": "2 Al at 2.829, 2 Al at 2.854, 2 Al at 2.859, 1 Sc at 2.860, 2 Al at 2.871, 3 Sc at 2.891", "segregation_on_the_coarser_mesh_eV": 0.036}}, {"height_ang": -4.7, "segregation_energy_eV": {"r2SCAN": 0.022}, "r2SCAN": {"without_the_guest": {"neighbours_ang": "2 Al at 2.884, 6 Al at 2.890, 3 Sc at 2.890, 1 Sc at 2.898"}, "neighbours_ang": "2 Al at 2.855, 4 Al at 2.865, 2 Al at 2.868, 3 Sc at 2.893, 1 Sc at 2.911", "segregation_on_the_coarser_mesh_eV": 0.018}}, {"height_ang": -7.06, "role": "the reference", "stands_at_eV": 0.0, "r2SCAN": {"without_the_guest": {"neighbours_ang": "3 Sc at 2.888, 8 Al at 2.889, 1 Sc at 2.896"}, "neighbours_ang": "8 Al at 2.864, 3 Sc at 2.891, 1 Sc at 2.901"}}], "clean_fault_r2SCAN": {"energy_mJ_per_m2": 70.6, "expansion_along_the_normal_ang": -0.05, "volume_for_each_site_ang3": 17.01}, "perfect_crystal_r2SCAN": {"space_group": "Pm-3m (221)", "unstrained_cell_to_which_the_indices_refer": {"a_ang": 4.086, "b_ang": 4.086, "c_ang": 4.086, "alpha": 90.0, "beta": 90.0, "gamma": 90.0}, "bulk_modulus_at_fixed_shape_and_sites_GPa": 94}, "structures_r2SCAN": {"about": "The atoms are those nearest the guest, in Å from it, with z along the fault's normal.", "cell_ang": [[8.668, -5.004, 0.0], [0.0, 10.009, 0.0], [0.0, 0.0, 32.944]], "at_a_height_of_0.0_ang": ["Al -1.323 2.331 0.000", "Al -2.680 -0.020 0.000", "Al -1.359 -0.862 -2.325", "Al -1.359 -0.862 2.325", "Al 0.067 1.608 -2.325", "Al 0.067 1.608 2.325", "Sc -1.375 -2.554 0.000", "Sc 1.524 2.468 0.000", "Sc 1.516 -0.875 -2.318", "Sc 1.516 -0.875 2.318", "Al 1.533 -2.618 0.000", "Al 3.034 -0.019 0.000", "Al -2.813 1.624 -2.358", "Al -2.813 1.624 2.358", "Al 0.074 -3.356 -2.330", "Al 0.074 -3.356 2.330", "Al 2.943 1.613 -2.330", "Al 2.943 1.613 2.330", "Sc -4.211 2.431 0.000", "Sc -1.363 4.129 -2.319", "Sc -1.363 4.129 2.319", "Sc -4.258 -0.884 -2.319", "Sc -4.258 -0.884 2.319", "Sc -1.372 0.792 -4.696", "Sc -1.372 0.792 4.696", "Al 0.074 -1.709 -4.692", "Al 0.074 -1.709 4.692", "Al 1.517 0.790 -4.692", "Al 1.517 0.790 4.692", "Al 0.161 -4.999 0.000"], "at_the_reference": ["Al 1.438 -0.816 -2.338", "Al 2.864 0.008 -0.007", "Al -0.012 -1.655 2.338", "Al 1.439 2.477 -0.007", "Al -1.439 0.818 2.338", "Al 0.013 1.653 -2.338", "Al -1.439 -2.478 0.007", "Al -2.866 -0.007 0.007", "Sc -1.443 -0.833 -2.361", "Sc 1.445 -2.505 -0.002", "Sc -1.447 2.504 -0.002", "Sc 1.444 0.834 2.373", "Al 2.860 -1.658 2.341", "Al -0.006 3.306 2.341", "Al 0.003 -3.309 -2.342", "Al -2.864 1.657 -2.342", "Al 2.909 1.680 -2.374", "Al -2.912 -1.681 2.374", "Al 1.438 -0.836 4.708", "Al -0.006 1.664 4.708", "Al -4.328 -0.833 -2.358", "Al -2.885 -3.331 -2.358", "Al 4.328 0.836 2.360", "Al 2.888 3.331 2.360", "Al 0.002 -1.663 -4.715", "Al -1.439 0.833 -4.715", "Al 1.442 -4.171 2.355", "Al -2.891 3.334 2.355", "Sc 4.334 2.502 -0.001", "Al 4.333 -2.503 0.000"]}, "run_times": ["r²SCAN relaxation of the perfect crystal, in VASP (4 atoms): 449 s on 16 vCPUs (AMD EPYC).", "a search of a boundary's structures on the learned potential PET-MAD (56 atoms): 53 s on 16 vCPUs (AMD EPYC).", "r²SCAN relaxation of a fault, with single points of it and of the perfect crystal, in VASP (56 atoms): 11,438 s on 32 vCPUs (AMD EPYC).", "a search of a guest's sites and forms on the learned potential PET-MAD (168 atoms): 58 s on 16 vCPUs (Intel Xeon).", "r²SCAN runs of the wide cell without a guest, in VASP, 2 runs (168 atoms): 2,549 to 6,261 s each on 32 vCPUs (AMD EPYC).", "r²SCAN relaxation and single point of a guest at one site, in VASP, 4 runs (167 atoms): 10,005 to 15,620 s each on 32 vCPUs (AMD EPYC, Intel Xeon).", "PBEsol search for the perfect crystal's volume, in VASP (4 atoms): 79 s on 16 vCPUs (AMD EPYC).", "PBEsol single points on r²SCAN's structures, in VASP, 3 runs (167 atoms): 4,468 to 6,678 s each on 32 vCPUs (AMD EPYC).", "RPBE search for the perfect crystal's volume, in VASP (4 atoms): 104 s on 16 vCPUs (AMD EPYC).", "RPBE single points on r²SCAN's structures, in VASP, 3 runs (167 atoms): 3,605 to 8,351 s each on 32 vCPUs (AMD EPYC, Intel Xeon)."]}